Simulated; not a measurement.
{"formula": "V3AlC", "space_group": "Cmcm", "property": "magnetic ground state among collinear orders", "method": {"name": "r²SCAN", "program": "dft", "known_error": "On metals of V to Ni other than oxides and halides in our tests, it told rightly whether a magnet has a net moment or is an antiferromagnet in 82 of 96, made strong magnets' net moments 14% too large on average, and gave moments to 13 of 22 that have no magnetic order. Its competing phases and elements may have used any of our builds. Put on one zero, their energies agreed within 0.13 meV per atom in nine of ten, but about one magnetic run in fifty ended in another state."}, "notes": ["The moments are spins alone, and a site's is that within a sphere whose radius is about 0.4 of its atom's shortest bond.", "A label such as V1 counts that element's sites, in the structure's order.", "Plain r²SCAN's moments in the antiferromagnetic metals that we tested were about right where the measured ones are large, but 1 to 2 μB too high where those are about 2 μB or less. Plain r²SCAN also gives moments, small or large, to many metals that have no magnetic order."], "caution": "Some of these results are doubtful; see the notes after them.", "values": {"magnetic_order": "antiferromagnetic", "kind_of_order_is_decided_in_this_method": true, "net_moment_μB_per_formula_unit": 0.0, "site_moments_μB": {"V1": [0.5, -0.5], "V2": [0.15, -0.15]}, "list_of_orders": [{"order": "the ground state's order (spins opposed in all of the V1–V1 pairs at 4.14 Å)", "energy_meV_per_magnetic_atom": -4.0}, {"order": "no moments", "energy_meV_per_magnetic_atom": 0}]}, "structure": {"cell": {"a": 2.92, "b": 10.242, "c": 8.147}, "sites": [["V", "4c", 0, 0.0357, 0.25], ["V", "8f", 0, 0.3701, 0.0285], ["Al", "4c", 0, 0.7511, 0.25], ["C", "4a", 0, 0, 0]], "relaxed_in": "r²SCAN", "starting_structure": "a guess, made by putting other elements into a known structure and scaling its cell"}, "ground_state": {"method": "r²SCAN", "program": "dft", "energy_above_hull_meV_per_atom": 68}, "notes_on_the_results": {"notes": ["By their coarse meshes of k-points, the list's energies can be several meV off.", "Spins are parallel out to 2.92 Å, and opposed in all of the V1–V1 pairs at 4.14 Å and in all at 5.06 Å. That leaves out the V atoms with smaller moments. The spins form alternating (011) layers, 3.2 Å apart. Only some starts reach its moments, and DFT often gives such a metal moments that the real one lacks, so this one's may not be real.", "This is the lowest state found from 12 collinear starts. The list's distances and energies, per magnetic atom, are from rougher runs with fewer k-points, on the structure relaxed from parallel spins. With the two compared states relaxed and with the full k-points, this state lies 6.9 meV per magnetic atom below the state without moments. The atoms that count as magnetic here are 1/3 of the V."]}}